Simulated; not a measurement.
{"material": "P6₃/mmc BN(0001) on Fm-3m PbS(100)", "family": "junctions of semiconductors and insulators", "design": {"substrate": "PbS", "film": "BN", "fit": 1}, "method": "One abrupt interface between two stoichiometric slabs in vacuum, at 0 K, with the film strained to the substrate. Indices are on the axes of each space group's standard setting. Each crystal was relaxed beforehand in r²SCAN+rVV10 in VASP. The learned potential PET-MAD ranked its faces and endings, and with D3 chose the arrangement, and but for magnetic metals and some other magnets set the film's thinning and inner displacements and each slab's far face, which DFT holds as they are. r²SCAN+rVV10 in our DFT code (PAW, 480 eV, dipole correction) relaxed up to 6 Å on each side of the interface, and the same atoms of each slab alone, for up to three pairs of endings. The values are those of the pair with the highest work of separation less the cost of its two cuts, which is the potential's less what the bare slabs gain in DFT. Band edges are those of the unstrained bulk crystals in HSE06, plus any spin–orbit shift, lined up by the atoms' potentials in each slab's middle, and followed to the interface along any field there. The spin–orbit shifts of PbS are HSE06's own, on that build. They're how far the whole zone's edges move, against the mean potential, when the coupling is turned on.", "check_against_measurements": {"summary": "The valence offsets were compared with published measurements on 103 pairs, whatever face was measured, and the conduction offsets on 40, many of them derived from measured gaps. They were 0.91 and 0.93 eV off (root mean square). Half of the valence offsets were within 0.38 eV, but 19 missed by over 1 eV, and the worst by 3.9 eV. Sorted afterwards, those with a face that is said to be made neutral by a partly filled plane, or with a warning of a field, did no better than predicting no change, and those with a gap of over 6 eV were about 1.2 eV off. The work and the dipole are unchecked. About a fifth of the library was added after this comparison: most of its magnets, ordered alloys and semimetals, every crystal of over 24 atoms, and those with Pr, Nd or a noble gas.", "properties": {"valence offset": {"bar": "missed, with a mean error in a change of 0.92 eV, against a bar of 0.35 and 1.76 for predicting no change", "least_change_taken_as_resolved": "0.95 eV"}, "conduction offset": {"bar": "missed, with a mean error in a change of 0.70 eV, against a bar of 0.35 and 1.42 for predicting no change", "least_change_taken_as_resolved": "0.95 eV"}}}, "known_limit": "Our DFT code often warns that a k-mesh, which is shifted off Γ, lacks the crystal's symmetry. For 107 bulk crystals with that warning, the HSE06 gaps were within 0.1 eV of VASP's. Its effect on the slabs is untested.", "warnings": ["Nothing tests how far the two crystals would react in time, or whether this interface could be grown. Other faces, endings or oxygen contents can give very different values."], "caution": "Some of these results are doubtful; see the notes after them.", "substrate": {"formula": "PbS", "space_group": "Fm-3m", "lattice_lengths_A": [5.944, 5.944, 5.944], "face": "(100)", "cells_in_the_ending": 1, "outer_planes_before_relaxing": "PbS, PbS at 3.0 Å", "on_the_relaxed_bare_face": "each element's outermost atom lies at a depth of 0.0 Å for Pb and 0.0 Å for S", "hse06_gap_eV": 0.3, "r2scan_rvv10_gap_without_spin_orbit_coupling_eV": 0.59, "spin_orbit_coupling_included": true, "bare_ionisation_energy_eV": 4.4, "bare_electron_affinity_eV": 4.1}, "film": {"formula": "BN", "space_group": "P6_3/mmc", "lattice_lengths_A": [2.502, 2.502, 6.471], "face": "(0001)", "cells_in_the_ending": 1, "outer_planes_before_relaxing": "BN, BN at 3.2 Å", "on_the_relaxed_bare_face": "each element's outermost atom lies at a depth of 0.0 Å for B and 0.0 Å for N", "note": "The lattice lengths are the unstrained crystal's, and the bare levels the strained film's.", "hse06_gap_eV": 5.5, "r2scan_rvv10_gap_without_spin_orbit_coupling_eV": 4.72, "spin_orbit_coupling_included": false, "bare_ionisation_energy_eV": 6.43, "bare_electron_affinity_eV": 0.93}, "fit": "10 cells of BN(0001) on 3 of PbS(100), with [1-100] along [011], in 53.0 Å² and 168 atoms; the film is strained by +0.8% and −3.0% in the plane and −0.2% along its normal", "values": {"valence_offset_eV": -2.28, "conduction_offset_eV": 2.92, "work_of_separation_J_per_m2": 0.37, "shortest_distance_across_A": 3.45, "interface_dipole_eV": -0.25, "alignment": "straddling (type I), with the lower conduction edge in PbS and the higher valence edge in PbS"}, "standard_errors": {}, "definitions": {"valence_offset_eV": "The film's valence edge less the substrate's.", "conduction_offset_eV": "The film's conduction edge less the substrate's.", "work_of_separation_J_per_m2": "The energy to part the interface into two relaxed slabs, with the film still strained.", "shortest_distance_across_A": "The shortest distance between an atom of the substrate and one of the film.", "interface_dipole_eV": "How far joining raises the film's levels against the substrate's, from where a common vacuum level puts them."}, "search": ["the learned potential PET-MAD, with D3's dispersion, relaxed 32 placings, and has a work of separation of 0.32 J/m² for this one", "PbS ends, before relaxing and in one cell of its face, in PbS, PbS at 3.0 Å", "BN ends, before relaxing and in one cell of its face, in BN, BN at 3.2 Å"], "other_endings": [], "bonding": "shortest distance across 3.45 Å (B–Pb, the film's atom first); contacts within 1.17 times their covalent radii and 0.7 Å of both atoms' shortest: none", "structure": {"cell_A": [[4.203, 0.0, 0.0], [0.0, 12.61, 0.0], [0.0, 0.0, 53.76]], "symbols": "Pb S Pb S Pb S Pb S Pb S Pb S Pb S Pb S Pb S Pb S Pb S Pb S Pb S Pb S Pb S Pb S Pb S Pb S Pb S Pb S Pb S Pb S Pb S Pb S B N B N B N B N B N B N B N B N B N B N B N B N B N B N B N B N B N B N B N B N B N B N B N B N B N B N B N B N B N B N B N B N B N B N B N B N B N B N B N B N B N B N B N B N B N B N B N B N B N B N B N B N B N B N B N B N B N B N B N B N", "substrate_atoms": 48, "positions_from_the_learned_potential_A": [[2.11, 2.1, 6.54], [0.01, 0.01, 6.59], [0.0, 12.61, 9.36], [2.11, 2.1, 9.32], [2.1, 2.1, 12.47], [0.0, 0.0, 12.47], [0.0, 0.0, 15.44], [2.1, 2.1, 15.44], [2.1, 2.1, 18.42], [0.0, 0.0, 18.42], [0.0, 0.0, 21.39], [2.1, 2.1, 21.39], [2.09, 2.09, 24.49], [4.19, 12.6, 24.53], [4.2, 12.59, 27.29], [2.07, 2.09, 27.26], [2.11, 6.31, 6.54], [0.01, 4.21, 6.59], [0.0, 4.2, 9.36], [2.11, 6.3, 9.32], [2.1, 6.3, 12.47], [0.0, 4.2, 12.47], [4.2, 4.2, 15.44], [2.1, 6.3, 15.44], [2.1, 6.3, 18.42], [4.2, 4.2, 18.42], [0.0, 4.2, 21.39], [2.1, 6.3, 21.39], [2.09, 6.3, 24.52], [4.19, 4.19, 24.54], [0.0, 4.17, 27.31], [2.07, 6.3, 27.3], [2.11, 10.51, 6.54], [0.01, 8.41, 6.59], [0.0, 8.4, 9.36], [2.11, 10.51, 9.32], [2.1, 10.51, 12.47], [0.0, 8.41, 12.47], [0.0, 8.41, 15.44], [2.1, 10.51, 15.44], [2.1, 10.51, 18.42], [0.0, 8.41, 18.42], [0.0, 8.41, 21.39], [2.1, 10.51, 21.39], [2.09, 10.5, 24.5], [4.19, 8.39, 24.55], [0.01, 8.39, 27.31], [2.07, 10.51, 27.27], [3.03, 11.31, 47.22], [2.34, 12.57, 47.22], [2.3, 12.55, 43.9], [2.99, 11.29, 43.91], [3.01, 11.31, 40.58], [2.32, 12.57, 40.58], [2.32, 12.57, 37.35], [3.01, 11.31, 37.35], [3.04, 11.31, 34.03], [2.36, 12.57, 34.03], [2.35, 12.56, 30.69], [3.03, 11.3, 30.7], [3.03, 1.22, 47.22], [2.34, 2.48, 47.22], [2.3, 2.47, 43.9], [2.99, 1.21, 43.91], [3.01, 1.22, 40.58], [2.32, 2.48, 40.58], [2.32, 2.48, 37.35], [3.01, 1.22, 37.35], [3.04, 1.22, 34.03], [2.36, 2.48, 34.03], [2.34, 2.48, 30.69], [3.03, 1.22, 30.7], [0.93, 12.57, 47.22], [0.24, 1.22, 47.22], [0.2, 1.21, 43.9], [0.89, 12.55, 43.91], [0.91, 12.57, 40.58], [0.22, 1.22, 40.58], [0.22, 1.22, 37.35], [0.9, 12.57, 37.35], [0.94, 12.57, 34.03], [0.26, 1.22, 34.03], [0.24, 1.22, 30.7], [0.93, 12.56, 30.67], [3.03, 3.74, 47.22], [2.34, 5.0, 47.22], [2.3, 4.99, 43.9], [2.99, 3.73, 43.91], [3.01, 3.74, 40.58], [2.32, 5.0, 40.58], [2.32, 5.0, 37.35], [3.01, 3.74, 37.35], [3.05, 3.75, 34.03], [2.36, 5.01, 34.03], [2.35, 5.0, 30.72], [3.03, 3.74, 30.69], [0.93, 2.48, 47.22], [0.24, 3.74, 47.22], [0.2, 3.73, 43.9], [0.89, 2.47, 43.91], [0.91, 2.48, 40.58], [0.22, 3.74, 40.58], [0.22, 3.74, 37.35], [0.9, 2.48, 37.35], [0.94, 2.48, 34.03], [0.26, 3.75, 34.03], [0.25, 3.74, 30.72], [0.93, 2.48, 30.72], [3.03, 6.26, 47.22], [2.34, 7.53, 47.22], [2.3, 7.51, 43.9], [2.99, 6.25, 43.91], [3.01, 6.26, 40.58], [2.32, 7.53, 40.58], [2.32, 7.52, 37.35], [3.01, 6.26, 37.35], [3.04, 6.27, 34.03], [2.36, 7.53, 34.03], [2.35, 7.52, 30.72], [3.04, 6.26, 30.75], [0.93, 5.0, 47.22], [0.24, 6.26, 47.22], [0.2, 6.25, 43.9], [0.89, 4.99, 43.91], [0.91, 5.0, 40.58], [0.22, 6.26, 40.58], [0.22, 6.26, 37.35], [0.9, 5.0, 37.35], [0.94, 5.01, 34.03], [0.26, 6.27, 34.03], [0.24, 6.26, 30.73], [0.93, 5.0, 30.72], [3.03, 8.79, 47.22], [2.34, 10.05, 47.22], [2.3, 10.03, 43.9], [2.99, 8.77, 43.91], [3.01, 8.79, 40.58], [2.32, 10.05, 40.58], [2.32, 10.05, 37.35], [3.01, 8.79, 37.35], [3.04, 8.79, 34.03], [2.36, 10.05, 34.03], [2.34, 10.04, 30.7], [3.03, 8.78, 30.69], [0.93, 7.53, 47.22], [0.24, 8.79, 47.22], [0.2, 8.77, 43.9], [0.89, 7.51, 43.91], [0.91, 7.53, 40.58], [0.22, 8.79, 40.58], [0.22, 8.79, 37.35], [0.9, 7.52, 37.35], [0.94, 7.53, 34.03], [0.26, 8.79, 34.03], [0.25, 8.78, 30.72], [0.93, 7.52, 30.72], [0.93, 10.05, 47.22], [0.24, 11.31, 47.22], [0.2, 11.29, 43.9], [0.89, 10.03, 43.91], [0.91, 10.05, 40.58], [0.22, 11.31, 40.58], [0.22, 11.31, 37.35], [0.9, 10.05, 37.35], [0.94, 10.05, 34.03], [0.26, 11.31, 34.03], [0.24, 11.3, 30.7], [0.93, 10.04, 30.72]], "relaxed_positions_A": [[2.11, 2.1, 6.54], [0.01, 0.01, 6.59], [0.0, 12.61, 9.36], [2.11, 2.1, 9.32], [2.1, 2.1, 12.47], [0.0, 0.0, 12.47], [0.0, 0.0, 15.44], [2.1, 2.1, 15.44], [2.1, 2.1, 18.42], [0.0, 0.0, 18.42], [0.0, 0.0, 21.39], [2.1, 2.1, 21.39], [2.09, 2.09, 24.48], [4.19, 12.61, 24.52], [4.2, 12.6, 27.3], [2.08, 2.09, 27.26], [2.11, 6.31, 6.54], [0.01, 4.21, 6.59], [0.0, 4.2, 9.36], [2.11, 6.3, 9.32], [2.1, 6.3, 12.47], [0.0, 4.2, 12.47], [4.2, 4.2, 15.44], [2.1, 6.3, 15.44], [2.1, 6.3, 18.42], [4.2, 4.2, 18.42], [0.0, 4.2, 21.39], [2.1, 6.3, 21.39], [2.09, 6.3, 24.48], [4.19, 4.2, 24.53], [0.01, 4.18, 27.31], [2.08, 6.3, 27.27], [2.11, 10.51, 6.54], [0.01, 8.41, 6.59], [0.0, 8.4, 9.36], [2.11, 10.51, 9.32], [2.1, 10.51, 12.47], [0.0, 8.41, 12.47], [0.0, 8.41, 15.44], [2.1, 10.51, 15.44], [2.1, 10.51, 18.42], [0.0, 8.41, 18.42], [0.0, 8.41, 21.39], [2.1, 10.51, 21.39], [2.09, 10.5, 24.48], [4.19, 8.4, 24.53], [0.01, 8.4, 27.31], [2.08, 10.5, 27.26], [3.01, 11.31, 47.13], [2.32, 12.57, 47.13], [2.28, 12.55, 43.82], [2.96, 11.29, 43.82], [2.98, 11.31, 40.49], [2.29, 12.57, 40.49], [2.29, 12.57, 37.26], [2.98, 11.31, 37.26], [3.05, 11.31, 34.02], [2.36, 12.57, 34.02], [2.34, 12.57, 30.71], [3.03, 11.31, 30.72], [3.01, 1.22, 47.13], [2.32, 2.48, 47.13], [2.28, 2.47, 43.82], [2.96, 1.21, 43.82], [2.98, 1.22, 40.49], [2.29, 2.48, 40.49], [2.29, 2.48, 37.26], [2.98, 1.22, 37.26], [3.05, 1.22, 34.02], [2.36, 2.48, 34.02], [2.34, 2.48, 30.71], [3.03, 1.22, 30.72], [0.9, 12.57, 47.13], [0.22, 1.22, 47.13], [0.17, 1.21, 43.82], [0.86, 12.55, 43.82], [0.88, 12.57, 40.49], [0.19, 1.22, 40.49], [0.19, 1.22, 37.26], [0.88, 12.57, 37.26], [0.95, 12.57, 34.02], [0.26, 1.22, 34.02], [0.24, 1.22, 30.72], [0.93, 12.57, 30.7], [3.01, 3.74, 47.13], [2.32, 5.0, 47.13], [2.28, 4.99, 43.82], [2.96, 3.73, 43.82], [2.98, 3.74, 40.49], [2.29, 5.0, 40.49], [2.29, 5.0, 37.26], [2.98, 3.74, 37.26], [3.05, 3.75, 34.02], [2.36, 5.01, 34.02], [2.34, 5.0, 30.72], [3.03, 3.74, 30.71], [0.9, 2.48, 47.13], [0.22, 3.74, 47.13], [0.17, 3.73, 43.82], [0.86, 2.47, 43.82], [0.88, 2.48, 40.49], [0.19, 3.74, 40.49], [0.19, 3.74, 37.26], [0.88, 2.48, 37.26], [0.95, 2.48, 34.02], [0.26, 3.75, 34.02], [0.24, 3.74, 30.73], [0.93, 2.48, 30.73], [3.01, 6.26, 47.13], [2.32, 7.53, 47.13], [2.28, 7.51, 43.82], [2.96, 6.25, 43.82], [2.98, 6.27, 40.49], [2.29, 7.53, 40.49], [2.29, 7.52, 37.26], [2.98, 6.26, 37.26], [3.05, 6.27, 34.02], [2.36, 7.53, 34.02], [2.34, 7.52, 30.72], [3.03, 6.26, 30.75], [0.9, 5.0, 47.13], [0.22, 6.26, 47.13], [0.17, 6.25, 43.82], [0.86, 4.99, 43.82], [0.88, 5.0, 40.49], [0.19, 6.27, 40.49], [0.19, 6.26, 37.26], [0.88, 5.0, 37.26], [0.95, 5.01, 34.02], [0.26, 6.27, 34.02], [0.24, 6.26, 30.73], [0.93, 5.0, 30.73], [3.01, 8.79, 47.13], [2.32, 10.05, 47.13], [2.28, 10.03, 43.82], [2.96, 8.77, 43.82], [2.98, 8.79, 40.49], [2.29, 10.05, 40.49], [2.29, 10.05, 37.26], [2.98, 8.79, 37.26], [3.05, 8.79, 34.02], [2.36, 10.05, 34.02], [2.34, 10.04, 30.71], [3.03, 8.78, 30.71], [0.9, 7.53, 47.13], [0.22, 8.79, 47.13], [0.17, 8.77, 43.82], [0.86, 7.51, 43.82], [0.88, 7.53, 40.49], [0.19, 8.79, 40.49], [0.19, 8.79, 37.26], [0.88, 7.52, 37.26], [0.95, 7.53, 34.02], [0.26, 8.79, 34.02], [0.24, 8.78, 30.73], [0.93, 7.52, 30.73], [0.9, 10.05, 47.13], [0.22, 11.31, 47.13], [0.17, 11.29, 43.82], [0.86, 10.03, 43.82], [0.88, 10.05, 40.49], [0.19, 11.31, 40.49], [0.19, 11.31, 37.26], [0.88, 10.05, 37.26], [0.95, 10.05, 34.02], [0.26, 11.31, 34.02], [0.24, 11.3, 30.72], [0.93, 10.04, 30.73]], "largest_force_eV_per_A": 0.032}, "notes_on_the_results": {"warnings": ["Spin–orbit coupling may close or invert PbS's gap, so its edges may be out by a few tenths of an eV.", "The comparison with measurements had no search of the whole zone, and took every spin–orbit shift from r²SCAN, so it doesn't test how the edges of PbS are found here."]}, "run_times": ["structure search with the learned potential PET-MAD and D3 (168 atoms): 678 s on 16 vCPUs (AMD EPYC).", "r²SCAN+rVV10 potentials and edges of a bulk crystal in our DFT code, 2 runs (2 to 4 atoms): 3 to 5 s each on 16 vCPUs (AMD EPYC).", "HSE06 band edges of a bulk crystal in our DFT code, 2 runs (2 to 4 atoms): 4 to 8 s each on 16 vCPUs (AMD EPYC).", "r²SCAN+rVV10 relaxation of a slab in our DFT code, 3 runs (48 to 168 atoms): 18 to 189 s each on 16 vCPUs (AMD EPYC).", "r²SCAN+rVV10 single point of a slab in our DFT code, 3 runs (48 to 168 atoms): 16 to 169 s each on 16 vCPUs (AMD EPYC).", "HSE06 band edges of PbS, at listed points and over the zone, in our DFT code (2 atoms): 9 s on 16 vCPUs (AMD EPYC).", "HSE06 band edges of PbS over the zone, without and with spin–orbit coupling, each started from r²SCAN, in our DFT code (2 atoms): 54 s on 16 vCPUs (Intel Xeon).", "HSE06 band edges of BN, at listed points and over the zone, in our DFT code (4 atoms): 6 s on 16 vCPUs (AMD EPYC)."]}